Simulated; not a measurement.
{"material": "amorphous Si₄₉Y₄₂Ti₉ oxynitride with 14% N", "family": "silicate, aluminate and oxynitride glasses", "design": {"Al": 0, "Mg": 0, "Sr": 0, "La": 0, "Y": 42, "Sc": 0, "Ta": 0, "Ti": 9, "nitrogen": 14}, "nominal_atomic_percent": {"Si": 18.33, "Y": 15.71, "Ti": 3.37, "O": 53.83, "N": 8.76}, "method": "One small cell of this glass, which a learned potential quenched from the melt. r²SCAN in the DFT code relaxed the atoms without spin, in a cell whose volume the potential had set, and HSE06 was run on the result. A gap lies between a cell's highest filled and lowest empty levels at Γ, so tail and defect states count. The formation energy is from the elements' crystals and O₂ and N₂ molecules, with no correction. The quench is many orders of magnitude faster than any real melt's, and the glass has no hydrogen or pores, so a deposited film may be denser or lighter. This composition may crystallise, unmix or lose nitrogen when it is really melted.", "check_against_measurements": "None of these values has been checked against measurements.", "atoms_in_the_cell": {"N": 7, "O": 43, "Si": 15, "Ti": 2, "Y": 13}, "shows_crystalline_order": false, "formation_energy_ev_per_atom": -3.045, "r2scan_gap_ev": 2.898, "hse06_gap_ev": 4.093, "relaxation": {"converged": true, "steps": 15, "energy_change_ev": -0.222, "largest_force_left_ev_per_angstrom": 0.05}, "structure_from_the_learned_potential": {"cubic_cell_side_angstrom": 10.224, "positions_angstrom": {"N": [[0.212, 3.873, 2.388], [6.739, 9.141, 10.211], [3.573, 8.012, 6.217], [8.37, 3.649, 7.004], [8.386, 4.777, 4.171], [9.59, 4.212, 9.869], [0.48, 3.781, 5.232]], "O": [[6.311, 8.696, 5.011], [8.8, 7.483, 3.464], [8.6, 9.297, 6.089], [1.554, 1.817, 3.455], [1.219, 5.946, 3.971], [0.88, 9.964, 5.013], [4.496, 8.56, 8.794], [4.525, 9.54, 1.569], [10.19, 1.789, 0.538], [9.882, 6.322, 1.403], [6.065, 3.876, 9.171], [10.045, 10.105, 9.075], [6.944, 1.031, 5.411], [4.705, 5.707, 7.621], [7.04, 5.895, 0.603], [5.229, 4.784, 2.592], [9.682, 9.516, 1.533], [4.255, 2.568, 7.681], [1.937, 8.211, 8.444], [3.096, 0.176, 7.693], [3.206, 3.381, 0.798], [5.571, 1.384, 0.645], [9.501, 6.838, 9.203], [6.309, 9.947, 7.498], [1.878, 10.132, 0.687], [7.686, 1.778, 8.893], [4.791, 2.361, 3.168], [8.942, 6.128, 6.366], [4.381, 6.055, 0.534], [2.623, 1.733, 5.742], [7.02, 0.088, 2.473], [7.004, 7.537, 8.042], [9.232, 1.78, 3.827], [4.867, 6.204, 4.945], [3.263, 0.002, 3.783], [7.98, 2.929, 1.433], [2.564, 5.42, 6.29], [3.09, 4.19, 4.055], [1.757, 2.501, 8.169], [1.718, 5.784, 10.101], [5.787, 3.636, 5.057], [6.099, 7.201, 2.565], [2.955, 7.303, 2.36]], "Si": [[0.088, 5.744, 10.129], [3.987, 6.371, 6.336], [9.089, 4.551, 5.772], [6.027, 10.077, 1.182], [1.834, 4.819, 5.0], [9.58, 3.248, 1.058], [6.168, 8.764, 8.676], [5.689, 5.986, 1.519], [0.255, 2.817, 3.75], [2.908, 1.731, 7.341], [2.091, 0.702, 4.604], [4.713, 3.834, 3.867], [7.018, 9.74, 6.026], [3.248, 8.782, 7.644], [0.283, 0.145, 0.405]], "Ti": [[9.722, 5.742, 3.229], [6.808, 2.575, 10.18]], "Y": [[7.648, 5.515, 8.526], [6.372, 2.529, 6.993], [2.565, 5.18, 1.92], [7.082, 6.615, 4.785], [9.306, 9.704, 3.859], [3.069, 8.16, 0.401], [9.801, 2.384, 8.353], [8.11, 7.833, 1.256], [3.36, 1.395, 1.766], [4.275, 8.282, 3.834], [3.712, 4.338, 9.074], [9.999, 8.37, 7.694], [7.066, 2.196, 3.504]]}}, "structure_relaxed_by_dft": {"cubic_cell_side_angstrom": 10.224, "positions_angstrom": {"N": [[0.112, 3.882, 2.46], [6.722, 9.075, 10.191], [3.531, 7.992, 6.197], [8.38, 3.788, 7.066], [8.509, 5.044, 4.409], [9.555, 4.248, 9.916], [0.514, 3.737, 5.285]], "O": [[6.27, 8.691, 5.01], [8.783, 7.538, 3.389], [8.596, 9.269, 6.057], [1.496, 1.815, 3.464], [1.277, 5.936, 4.045], [0.94, 9.948, 5.028], [4.491, 8.498, 8.763], [4.461, 9.5, 1.531], [10.165, 1.827, 0.521], [10.032, 6.327, 1.47], [6.042, 3.864, 9.206], [10.026, 10.125, 9.044], [6.919, 1.018, 5.449], [4.774, 5.716, 7.589], [7.049, 5.897, 0.647], [5.252, 4.812, 2.572], [9.691, 9.576, 1.526], [4.279, 2.563, 7.68], [1.925, 8.185, 8.441], [3.09, 0.159, 7.701], [3.163, 3.391, 0.776], [5.526, 1.322, 0.595], [9.441, 6.91, 9.371], [6.31, 9.886, 7.494], [1.861, 10.178, 0.637], [7.66, 1.79, 8.875], [4.785, 2.376, 3.091], [9.613, 6.155, 6.637], [4.363, 6.062, 0.494], [2.666, 1.727, 5.75], [6.946, 0.018, 2.432], [7.046, 7.489, 8.021], [9.175, 1.769, 3.89], [4.772, 6.182, 4.887], [3.272, 0.059, 3.744], [7.919, 2.885, 1.433], [2.621, 5.337, 6.337], [3.1, 4.165, 4.028], [1.768, 2.516, 8.155], [1.718, 5.773, 10.037], [5.835, 3.629, 4.969], [6.012, 7.251, 2.514], [2.894, 7.303, 2.331]], "Si": [[0.096, 5.76, 10.169], [3.992, 6.361, 6.328], [9.267, 4.695, 5.938], [5.966, 10.002, 1.132], [1.882, 4.761, 5.039], [9.523, 3.258, 1.094], [6.165, 8.698, 8.65], [5.657, 6.012, 1.483], [0.199, 2.813, 3.81], [2.928, 1.725, 7.355], [2.113, 0.739, 4.598], [4.725, 3.834, 3.81], [7.01, 9.706, 6.023], [3.232, 8.764, 7.634], [0.266, 0.177, 0.36]], "Ti": [[9.781, 5.811, 3.324], [6.762, 2.525, 10.166]], "Y": [[7.611, 5.501, 8.645], [6.391, 2.622, 6.952], [2.502, 5.187, 1.903], [6.915, 6.647, 4.509], [9.392, 9.688, 3.879], [3.016, 8.15, 0.366], [9.815, 2.424, 8.378], [8.226, 7.853, 1.172], [3.321, 1.394, 1.708], [4.156, 8.291, 3.819], [3.677, 4.351, 9.043], [9.999, 8.22, 7.638], [6.971, 2.001, 3.459]]}}, "run_times": ["a learned potential's quench at 7 K/ps in LAMMPS, 4 melts to a run, 4 runs (398 to 401 atoms): 3,681 to 4,680 s each on 4 vCPUs (AMD EPYC).", "a learned potential's quench of 6 small cells in LAMMPS (83 atoms): 289 s on 4 vCPUs (AMD EPYC).", "r²SCAN relaxation, 6 runs (78 to 83 atoms): 34 to 93 s each on 16 vCPUs (AMD EPYC, Intel Xeon).", "r²SCAN single point, 6 runs (78 to 83 atoms): 7 to 11 s each on 16 vCPUs (AMD EPYC, Intel Xeon).", "HSE06 single point, 6 runs (78 to 83 atoms): 17 to 22 s each on 16 vCPUs (AMD EPYC)."]}